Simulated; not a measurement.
{"material": "P4₁2₁2 MgAs₄(100) on Pnma YScO₃(100)", "family": "junctions of semiconductors and insulators", "design": {"substrate": "YScO3", "film": "MgAs4", "fit": 1}, "method": "One abrupt interface between two stoichiometric slabs in vacuum, at 0 K, with the film strained to the substrate. Indices are on the axes of each space group's standard setting. Each crystal was relaxed beforehand in r²SCAN+rVV10 in VASP. The learned potential PET-MAD ranked its faces and endings, and with D3 chose the arrangement, and but for magnetic metals and some other magnets set the film's thinning and inner displacements and each slab's far face, which DFT holds as they are. r²SCAN+rVV10 in our DFT code (PAW, 480 eV, dipole correction) relaxed up to 6 Å on each side of the interface, and the same atoms of each slab alone, for up to three pairs of endings. The values are those of the pair with the highest work of separation less the cost of its two cuts, which is the potential's less what the bare slabs gain in DFT. Band edges are those of the unstrained bulk crystals in HSE06, plus any spin–orbit shift from r²SCAN in VASP, lined up by the atoms' potentials in each slab's middle, and followed to the interface along any field there.", "check_against_measurements": {"summary": "The valence offsets were compared with published measurements on 103 pairs, whatever face was measured, and the conduction offsets on 40, many of them derived from measured gaps. They were 0.91 and 0.93 eV off (root mean square). Half of the valence offsets were within 0.38 eV, but 19 missed by over 1 eV, and the worst by 3.9 eV. Sorted afterwards, those with a face that is said to be made neutral by a partly filled plane, or with a warning of a field, did no better than predicting no change, and those with a gap of over 6 eV were about 1.2 eV off. The work and the dipole are unchecked. About a fifth of the library was added after this comparison: most of its magnets, ordered alloys and semimetals, every crystal of over 24 atoms, and those with Pr, Nd or a noble gas.", "properties": {"valence offset": {"bar": "missed, with a mean error in a change of 0.92 eV, against a bar of 0.35 and 1.76 for predicting no change", "least_change_taken_as_resolved": "0.95 eV"}, "conduction offset": {"bar": "missed, with a mean error in a change of 0.70 eV, against a bar of 0.35 and 1.42 for predicting no change", "least_change_taken_as_resolved": "0.95 eV"}}}, "warnings": ["Nothing tests how far the two crystals would react in time, or whether this interface could be grown. Other faces, endings or oxygen contents can give very different values."], "caution": "Some of these results are doubtful; see the notes after them.", "substrate": {"formula": "YScO3", "space_group": "Pnma", "lattice_lengths_A": [5.715, 7.888, 5.417], "face": "(100)", "cells_in_the_ending": 1, "outer_planes_before_relaxing": "O₂, YO at 0.8 Å, Sc₂ at 1.1 Å, YO at 1.4 Å", "on_the_relaxed_bare_face": "each element's outermost atom lies at a depth of 0.0 Å for O, 0.7 Å for Y and 0.9 Å for Sc", "hse06_gap_eV": 6.3, "r2scan_rvv10_gap_without_spin_orbit_coupling_eV": 5.03, "spin_orbit_coupling_included": true, "bare_ionisation_energy_eV": 7.09, "bare_electron_affinity_eV": 0.79}, "film": {"formula": "MgAs4", "space_group": "P4_12_12", "lattice_lengths_A": [5.401, 5.401, 15.846], "face": "(100)", "cells_in_the_ending": 1, "outer_planes_before_relaxing": "Mg, As at 1.1 Å, As at 1.5 Å, As at 2.0 Å (the cut goes through a plane of As₂, and leaves it partly filled, with As)", "on_the_relaxed_bare_face": "each element's outermost atom lies at a depth of 0.0 Å for As and 0.1 Å for Mg", "note": "The lattice lengths are the unstrained crystal's, and the bare levels the strained film's.", "hse06_gap_eV": 1.4, "r2scan_rvv10_gap_without_spin_orbit_coupling_eV": 1.08, "spin_orbit_coupling_included": true, "bare_ionisation_energy_eV": 5.13, "bare_electron_affinity_eV": 3.72}, "fit": "1 cell of MgAs₄(100) on 2 of YScO₃(100), with [010] along [001], in 85.5 Å² and 230 atoms; the film is strained by +0.3% and −0.4% in the plane and +0.1% along its normal", "values": {"valence_offset_eV": 2.39, "conduction_offset_eV": -2.51, "work_of_separation_J_per_m2": 0.81, "shortest_distance_across_A": 2.05, "interface_dipole_eV": 0.42, "alignment": "straddling (type I), with the lower conduction edge in MgAs₄ and the higher valence edge in MgAs₄"}, "standard_errors": {"valence_offset_eV": 0.04, "conduction_offset_eV": 0.04, "interface_dipole_eV": 0.1}, "definitions": {"valence_offset_eV": "The film's valence edge less the substrate's.", "conduction_offset_eV": "The film's conduction edge less the substrate's.", "work_of_separation_J_per_m2": "The energy to part the interface into two relaxed slabs, with the film still strained.", "shortest_distance_across_A": "The shortest distance between an atom of the substrate and one of the film.", "interface_dipole_eV": "How far joining raises the film's levels against the substrate's, from where a common vacuum level puts them.", "standard_errors": "Rough allowances for tied endings, a field in a slab, charge in r²SCAN's bands or a semimetal's gap on the k-mesh. They aren't statistical, and leave out the method's own error."}, "search": ["the learned potential PET-MAD, with D3's dispersion, relaxed 32 placings of 2 pairs of endings, and has a work of separation of 0.86 J/m² for this one", "YScO₃ ends, before relaxing and in one cell of its face, in O₂, YO at 0.8 Å, Sc₂ at 1.1 Å, YO at 1.4 Å", "MgAs₄ ends, before relaxing and in one cell of its face, in Mg, As at 1.1 Å, As at 1.5 Å, As at 2.0 Å (the cut goes through a plane of As₂, and leaves it partly filled, with As)", "MgAs₄ is chiral, and the search may have laid it in either hand"], "other_endings": ["in the same DFT with MgAs₄ ending in Mg, As at 0.9 Å, As₂ at 1.5 Å, As at 2.0 Å (the cut goes through a plane of As₃, and leaves it partly filled, with As), which ranks 0.05 J/m² behind: valence offset +2.48 eV, conduction offset −2.42 eV, dipole +0.23 eV and work of separation 0.80 J/m², with a bare ionisation energy of 4.84 eV for MgAs₄ and Mg–O nearest across (its joined cell's furthest atom, of As, moved 0.73 Å)", "another pair of endings ties with the first, in this ranking or in the potential's alone, so its values could have come first"], "bonding": "shortest distance across 2.05 Å (Mg–O, the film's atom first); contacts within 1.17 times their covalent radii and 0.7 Å of both atoms' shortest: Mg–O 3.5 per nm² at 2.05–2.13 Å, As–Sc 2.3 per nm² at 2.93–3.13 Å, As–Y 1.2 per nm² at 3.09 Å", "structure": {"cell_A": [[5.417, 0.0, 0.0], [0.0, 15.777, 0.0], [0.0, 0.0, 60.48]], "symbols": "O O Y O Sc Sc O Y O O O O Y O Sc Sc O Y O O O O Y O Sc Sc O Y O O O O Y O Sc Sc O Y O O O O Y O Sc Sc O Y O O O O Y O Sc Sc O Y O O O O Y O Sc Sc O Y O O O O Y O Sc Sc O Y O O O O Y O Sc Sc O Y O O O O Y O Sc Sc O Y O O O O Y O Sc Sc O Y O O O O Y O Sc Sc O Y O O O O Y O Sc Sc O Y O O O O Y O Sc Sc O Y O O Mg As As As As Mg As As As As As As As As Mg Mg As As As As As As As As Mg Mg As As As As As As As As Mg Mg As As As As As As As As Mg Mg As As As As As As As As Mg Mg As As As As As As As As Mg Mg As As As As As As As As Mg Mg As As As As As As As As Mg As As As As Mg", "substrate_atoms": 140, "positions_from_the_learned_potential_A": [[3.43, 3.81, 7.35], [3.43, 0.14, 7.35], [2.8, 5.92, 8.02], [0.57, 1.97, 7.8], [5.25, 0.12, 8.21], [5.25, 3.83, 8.2], [4.91, 5.92, 8.36], [2.65, 1.98, 8.36], [1.57, 4.49, 9.3], [1.57, 7.35, 9.3], [4.4, 3.44, 9.95], [4.4, 0.51, 9.95], [0.15, 5.92, 10.62], [1.99, 1.97, 10.63], [2.67, 0.02, 10.99], [2.67, 3.92, 10.99], [3.39, 5.92, 11.24], [5.3, 1.97, 11.38], [1.04, 4.48, 12.13], [1.05, 7.35, 12.14], [3.73, 3.41, 12.75], [3.73, 0.53, 12.75], [2.61, 5.92, 13.48], [0.7, 1.97, 13.52], [0.0, 0.0, 13.85], [0.0, 3.94, 13.85], [4.71, 5.92, 14.17], [2.81, 1.97, 14.21], [1.68, 4.48, 14.95], [1.68, 7.36, 14.95], [4.39, 3.41, 15.6], [4.39, 0.53, 15.6], [0.1, 5.92, 16.34], [2.01, 1.97, 16.38], [2.71, 0.0, 16.7], [2.71, 3.94, 16.7], [3.41, 5.92, 17.03], [5.31, 1.97, 17.07], [1.03, 4.48, 17.81], [1.03, 7.36, 17.81], [3.73, 3.41, 18.46], [3.73, 0.53, 18.46], [2.61, 5.92, 19.2], [0.7, 1.97, 19.24], [0.0, 0.0, 19.56], [0.0, 3.94, 19.56], [4.71, 5.92, 19.89], [2.81, 1.97, 19.93], [1.68, 4.48, 20.66], [1.68, 7.36, 20.66], [4.38, 3.38, 21.3], [4.37, 0.52, 21.31], [0.11, 5.93, 22.01], [2.02, 1.97, 22.13], [2.73, 15.77, 22.46], [2.72, 3.93, 22.4], [3.4, 5.92, 22.69], [5.29, 1.94, 22.79], [1.0, 4.46, 23.44], [0.93, 7.46, 23.38], [3.74, 3.45, 24.2], [3.83, 0.62, 24.19], [2.79, 5.89, 24.86], [0.62, 2.0, 25.04], [0.19, 15.68, 25.22], [0.1, 4.01, 25.18], [4.84, 5.9, 25.63], [2.68, 1.99, 25.64], [1.84, 4.38, 26.15], [1.76, 7.37, 26.08], [3.43, 11.7, 7.35], [3.43, 8.03, 7.35], [2.8, 13.81, 8.02], [0.57, 9.86, 7.8], [5.25, 8.0, 8.21], [5.25, 11.72, 8.2], [4.91, 13.81, 8.36], [2.65, 9.86, 8.36], [1.57, 12.38, 9.3], [1.57, 15.23, 9.3], [4.4, 11.32, 9.95], [4.4, 8.39, 9.95], [0.15, 13.81, 10.62], [1.99, 9.86, 10.63], [2.67, 7.91, 10.99], [2.67, 11.81, 10.99], [3.39, 13.81, 11.24], [5.3, 9.86, 11.38], [1.04, 12.37, 12.13], [1.05, 15.24, 12.14], [3.73, 11.3, 12.75], [3.73, 8.42, 12.75], [2.61, 13.8, 13.48], [0.7, 9.86, 13.52], [0.0, 7.89, 13.85], [0.0, 11.83, 13.85], [4.71, 13.8, 14.17], [2.81, 9.86, 14.21], [1.68, 12.36, 14.95], [1.68, 15.24, 14.95], [4.39, 11.3, 15.6], [4.39, 8.42, 15.6], [0.1, 13.8, 16.34], [2.01, 9.86, 16.38], [2.71, 7.89, 16.7], [2.71, 11.83, 16.7], [3.41, 13.8, 17.03], [5.31, 9.86, 17.07], [1.03, 12.36, 17.81], [1.03, 15.24, 17.81], [3.73, 11.3, 18.46], [3.73, 8.42, 18.46], [2.61, 13.8, 19.2], [0.7, 9.86, 19.24], [0.0, 7.89, 19.56], [0.0, 11.83, 19.56], [4.71, 13.8, 19.89], [2.81, 9.86, 19.93], [1.68, 12.36, 20.66], [1.68, 15.24, 20.66], [4.39, 11.32, 21.31], [4.35, 8.45, 21.28], [0.1, 13.8, 22.03], [2.02, 9.88, 22.12], [2.7, 7.91, 22.41], [2.74, 11.84, 22.45], [3.42, 13.82, 22.84], [5.29, 9.85, 22.78], [1.0, 12.34, 23.46], [0.96, 15.32, 23.44], [3.83, 11.24, 24.17], [3.71, 8.39, 24.16], [2.79, 13.78, 25.11], [0.6, 9.84, 25.02], [0.05, 7.83, 25.2], [0.19, 11.92, 25.22], [4.88, 13.81, 25.63], [2.69, 9.85, 25.58], [1.98, 11.97, 26.1], [1.99, 15.62, 26.09], [3.22, 1.42, 53.05], [1.72, 15.09, 53.13], [2.21, 3.81, 52.64], [0.19, 0.82, 52.1], [4.01, 5.07, 51.56], [2.66, 13.8, 51.03], [1.4, 2.54, 50.74], [4.34, 15.65, 50.26], [2.64, 6.45, 50.1], [3.88, 11.63, 49.96], [5.0, 3.79, 49.74], [0.7, 14.38, 49.3], [4.44, 7.66, 49.29], [2.03, 10.42, 48.92], [3.37, 1.88, 48.76], [0.69, 5.74, 48.23], [4.7, 12.85, 48.04], [1.84, 15.65, 47.6], [3.46, 8.95, 47.5], [2.25, 3.79, 47.24], [1.16, 11.67, 47.01], [5.35, 1.07, 46.77], [1.58, 7.74, 46.59], [4.04, 5.01, 46.19], [2.76, 13.65, 46.06], [0.06, 9.71, 45.49], [1.34, 2.56, 45.38], [4.28, 15.62, 44.96], [2.65, 6.5, 44.79], [3.87, 11.68, 44.55], [4.94, 3.79, 44.31], [0.75, 14.4, 44.06], [4.53, 7.73, 43.89], [2.06, 10.45, 43.49], [3.34, 1.82, 43.36], [0.63, 5.76, 42.79], [4.77, 12.91, 42.67], [1.82, 15.63, 42.26], [3.46, 8.96, 42.08], [2.23, 3.79, 41.85], [1.16, 11.67, 41.6], [5.35, 1.07, 41.36], [1.58, 7.74, 41.18], [4.04, 5.01, 40.78], [2.76, 13.65, 40.66], [0.06, 9.71, 40.09], [1.34, 2.56, 39.97], [4.28, 15.62, 39.56], [2.65, 6.5, 39.39], [3.87, 11.68, 39.14], [4.94, 3.79, 38.9], [0.75, 14.4, 38.66], [4.53, 7.73, 38.48], [2.06, 10.45, 38.08], [3.34, 1.82, 37.95], [0.63, 5.76, 37.39], [4.77, 12.91, 37.26], [1.82, 15.63, 36.86], [3.46, 8.96, 36.68], [2.23, 3.79, 36.45], [1.16, 11.67, 36.2], [5.35, 1.07, 35.96], [1.58, 7.74, 35.78], [4.04, 5.01, 35.38], [2.76, 13.65, 35.25], [0.06, 9.71, 34.68], [1.34, 2.56, 34.57], [4.28, 15.62, 34.15], [2.65, 6.5, 33.98], [3.89, 11.72, 33.76], [4.96, 3.79, 33.51], [0.76, 14.42, 33.25], [4.55, 7.69, 33.15], [2.01, 10.54, 32.77], [3.41, 1.84, 32.46], [0.64, 5.66, 31.93], [4.76, 12.96, 31.84], [1.74, 15.68, 31.45], [3.41, 9.0, 31.5], [2.23, 3.75, 30.89], [1.22, 11.78, 30.83], [5.32, 1.02, 30.56], [1.66, 7.71, 30.55], [4.05, 5.04, 29.95], [0.02, 9.63, 29.84], [1.22, 2.42, 29.07], [2.87, 6.85, 28.68], [4.84, 3.72, 28.11], [4.36, 8.54, 27.79], [0.86, 5.89, 27.19]], "relaxed_positions_A": [[3.43, 3.81, 7.35], [3.43, 0.14, 7.35], [2.8, 5.92, 8.02], [0.57, 1.97, 7.8], [5.25, 0.12, 8.21], [5.25, 3.83, 8.2], [4.91, 5.92, 8.36], [2.65, 1.98, 8.36], [1.57, 4.49, 9.3], [1.57, 7.35, 9.3], [4.4, 3.44, 9.95], [4.4, 0.51, 9.95], [0.15, 5.92, 10.62], [1.99, 1.97, 10.63], [2.67, 0.02, 10.99], [2.67, 3.92, 10.99], [3.39, 5.92, 11.24], [5.3, 1.97, 11.38], [1.04, 4.48, 12.13], [1.05, 7.35, 12.14], [3.73, 3.41, 12.75], [3.73, 0.53, 12.75], [2.61, 5.92, 13.48], [0.7, 1.97, 13.52], [0.0, 0.0, 13.85], [0.0, 3.94, 13.85], [4.71, 5.92, 14.17], [2.81, 1.97, 14.21], [1.68, 4.48, 14.95], [1.68, 7.36, 14.95], [4.39, 3.41, 15.6], [4.39, 0.53, 15.6], [0.1, 5.92, 16.34], [2.01, 1.97, 16.38], [2.71, 0.0, 16.7], [2.71, 3.94, 16.7], [3.41, 5.92, 17.03], [5.31, 1.97, 17.07], [1.03, 4.48, 17.81], [1.03, 7.36, 17.81], [3.73, 3.41, 18.46], [3.73, 0.53, 18.46], [2.61, 5.92, 19.2], [0.7, 1.97, 19.24], [0.0, 0.0, 19.56], [0.0, 3.94, 19.56], [4.71, 5.92, 19.89], [2.81, 1.97, 19.93], [1.68, 4.48, 20.66], [1.68, 7.36, 20.66], [4.38, 3.38, 21.3], [4.37, 0.52, 21.31], [0.12, 5.93, 22.0], [2.02, 1.97, 22.14], [2.74, 15.76, 22.46], [2.72, 3.93, 22.4], [3.41, 5.91, 22.69], [5.3, 1.93, 22.79], [1.0, 4.45, 23.44], [0.94, 7.45, 23.39], [3.74, 3.45, 24.21], [3.83, 0.62, 24.18], [2.78, 5.89, 24.86], [0.6, 1.99, 25.04], [0.17, 15.66, 25.21], [0.1, 4.01, 25.17], [4.83, 5.89, 25.65], [2.66, 1.97, 25.61], [1.82, 4.37, 26.17], [1.75, 7.37, 26.09], [3.43, 11.7, 7.35], [3.43, 8.03, 7.35], [2.8, 13.81, 8.02], [0.57, 9.86, 7.8], [5.25, 8.0, 8.21], [5.25, 11.72, 8.2], [4.91, 13.81, 8.36], [2.65, 9.86, 8.36], [1.57, 12.38, 9.3], [1.57, 15.23, 9.3], [4.4, 11.32, 9.95], [4.4, 8.39, 9.95], [0.15, 13.81, 10.62], [1.99, 9.86, 10.63], [2.67, 7.91, 10.99], [2.67, 11.81, 10.99], [3.39, 13.81, 11.24], [5.3, 9.86, 11.38], [1.04, 12.37, 12.13], [1.05, 15.24, 12.14], [3.73, 11.3, 12.75], [3.73, 8.42, 12.75], [2.61, 13.8, 13.48], [0.7, 9.86, 13.52], [0.0, 7.89, 13.85], [0.0, 11.83, 13.85], [4.71, 13.8, 14.17], [2.81, 9.86, 14.21], [1.68, 12.36, 14.95], [1.68, 15.24, 14.95], [4.39, 11.3, 15.6], [4.39, 8.42, 15.6], [0.1, 13.8, 16.34], [2.01, 9.86, 16.38], [2.71, 7.89, 16.7], [2.71, 11.83, 16.7], [3.41, 13.8, 17.03], [5.31, 9.86, 17.07], [1.03, 12.36, 17.81], [1.03, 15.24, 17.81], [3.73, 11.3, 18.46], [3.73, 8.42, 18.46], [2.61, 13.8, 19.2], [0.7, 9.86, 19.24], [0.0, 7.89, 19.56], [0.0, 11.83, 19.56], [4.71, 13.8, 19.89], [2.81, 9.86, 19.93], [1.68, 12.36, 20.66], [1.68, 15.24, 20.66], [4.39, 11.32, 21.32], [4.36, 8.45, 21.28], [0.1, 13.8, 22.02], [2.02, 9.88, 22.13], [2.7, 7.91, 22.41], [2.74, 11.84, 22.45], [3.42, 13.81, 22.84], [5.29, 9.85, 22.79], [1.01, 12.35, 23.48], [0.96, 15.32, 23.43], [3.83, 11.24, 24.17], [3.71, 8.37, 24.17], [2.77, 13.76, 25.1], [0.58, 9.83, 25.02], [0.05, 7.83, 25.2], [0.18, 11.91, 25.22], [4.86, 13.8, 25.61], [2.68, 9.83, 25.58], [1.97, 11.96, 26.1], [1.98, 15.62, 26.07], [3.19, 1.46, 53.15], [1.7, 15.13, 53.23], [2.18, 3.85, 52.74], [0.16, 0.86, 52.19], [3.98, 5.11, 51.66], [2.64, 13.83, 51.12], [1.37, 2.58, 50.84], [4.32, 15.68, 50.35], [2.61, 6.48, 50.19], [3.85, 11.67, 50.06], [4.97, 3.83, 49.84], [0.67, 14.42, 49.39], [4.41, 7.7, 49.38], [2.01, 10.46, 49.02], [3.34, 1.92, 48.86], [0.66, 5.78, 48.32], [4.68, 12.89, 48.13], [1.81, 15.69, 47.69], [3.43, 8.99, 47.6], [2.22, 3.83, 47.33], [1.13, 11.71, 47.1], [5.32, 1.11, 46.86], [1.55, 7.77, 46.69], [4.01, 5.05, 46.28], [2.73, 13.69, 46.16], [0.03, 9.74, 45.59], [1.31, 2.6, 45.47], [4.25, 15.66, 45.06], [2.62, 6.54, 44.89], [3.84, 11.72, 44.64], [4.92, 3.83, 44.4], [0.72, 14.44, 44.16], [4.5, 7.77, 43.98], [2.04, 10.49, 43.58], [3.31, 1.86, 43.45], [0.6, 5.8, 42.89], [4.74, 12.94, 42.76], [1.79, 15.67, 42.36], [3.43, 9.0, 42.18], [2.21, 3.83, 41.95], [1.13, 11.71, 41.7], [5.32, 1.11, 41.46], [1.55, 7.77, 41.28], [4.01, 5.05, 40.88], [2.73, 13.69, 40.75], [0.03, 9.74, 40.18], [1.31, 2.6, 40.07], [4.25, 15.66, 39.65], [2.62, 6.54, 39.48], [3.84, 11.72, 39.24], [4.92, 3.83, 39.0], [0.72, 14.44, 38.76], [4.5, 7.77, 38.58], [2.04, 10.49, 38.18], [3.31, 1.86, 38.05], [0.6, 5.8, 37.49], [4.74, 12.94, 37.36], [1.79, 15.67, 36.95], [3.43, 9.0, 36.78], [2.21, 3.83, 36.54], [1.13, 11.71, 36.29], [5.32, 1.11, 36.05], [1.55, 7.77, 35.88], [4.01, 5.05, 35.47], [2.73, 13.69, 35.35], [0.03, 9.74, 34.78], [1.31, 2.6, 34.66], [4.25, 15.66, 34.25], [2.62, 6.54, 34.08], [3.86, 11.75, 33.83], [4.94, 3.84, 33.59], [0.7, 14.39, 33.35], [4.53, 7.74, 33.24], [1.99, 10.59, 32.8], [3.33, 1.9, 32.64], [0.63, 5.74, 32.05], [4.72, 12.97, 31.89], [1.77, 15.52, 31.43], [3.41, 9.05, 31.56], [2.26, 3.8, 31.04], [1.23, 11.85, 30.86], [5.53, 1.22, 30.88], [1.65, 7.75, 30.61], [4.09, 5.09, 30.03], [0.01, 9.69, 29.84], [1.32, 2.52, 29.19], [2.85, 6.84, 28.74], [4.84, 3.73, 28.21], [4.35, 8.51, 27.82], [0.85, 5.9, 27.21]], "largest_force_eV_per_A": 0.064}, "notes_on_the_results": {"warnings": ["Alone, the slab of MgAs₄ has states deep in its gap, as a face that isn't fully reconstructed does. Its bare levels, the dipole and the work may therefore be far from a real surface's, and so may the line-up where the crystals hardly bond."]}, "run_times": ["structure search with the learned potential PET-MAD and D3 (230 atoms): 865 s on 16 vCPUs (AMD EPYC).", "r²SCAN+rVV10 potentials and edges of a bulk crystal in our DFT code, 2 runs (20 atoms): 9 to 13 s each on 16 vCPUs (AMD EPYC).", "HSE06 band edges of a bulk crystal in our DFT code (20 atoms): 14 s on 60 vCPUs (AMD EPYC).", "HSE06 band edges of a bulk crystal in our DFT code (20 atoms): 27 s on 16 vCPUs (AMD EPYC).", "r²SCAN+rVV10 relaxation of a slab in our DFT code, 7 runs (90 to 230 atoms): 231 to 5,518 s each on 16 vCPUs (AMD EPYC, Intel Xeon).", "r²SCAN+rVV10 single point of a slab in our DFT code, 5 runs (90 to 230 atoms): 92 to 768 s each on 16 vCPUs (Intel Xeon)."]}